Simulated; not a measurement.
{"formula": "RbVOF4", "space_group": "P2_1/c", "property": "orbital make-up of the electronic states", "method": {"name": "r²SCAN, with Löwdin's projections of the states", "program": "our DFT code", "known_error": "In our tests on 61 crystals, our DFT code and VASP agreed within 0.05 eV on a centre and 1 point on a share nine times in ten, but another choice of orbitals often changes a share by 10 to 60% of itself, and typically moves a centre by 0.1 eV, or by 0.3 for an early metal's d and 0.7 for a metal's p."}, "notes": ["Our DFT code projects the states on free atoms' orbitals, made orthogonal by Löwdin's method, and our own script averages over energy, so counts and shares are approximate.", "A shell's centre is the mean energy of the middle 80% of its filled states, over all its element's atoms, and its marks are the means around their 10% and 90% points. Its count includes its share of the bonds, so a formally empty shell has one too.", "What a shell has below the lowest energy that is counted, as in the 2s bands of N, O and F, is left out, so its count can be short.", "Energies are from the valence-band top, and states are counted down to −12 eV, or −17 for Rb 4p. A shell may have gaps between its marks, so its centre is a mean and needn't be a level. Weight in a distant band can pull a mark far out, and the centre too.", "The shares of the highest filled and the lowest empty state are means over any states that are degenerate with them. Those within 0.3 eV can differ, since a flatter band nearby can outweigh that state.", "The rest of the states lies in shells that aren't named, such as most elements' outer s, or in no orbital, as between the atoms. Most metals' empty p shells aren't projected on, so their neighbours' counts and shares take in part of that weight.", "These states are calculated without spin–orbit coupling, which would split Rb 4p.", "The remaining notes are on the crystal's structure and ground state.", "In a chromate or an alkali metal's vanadate, the gap in r²SCAN can be too wide, as four were by 15 to 23% in our tests."], "structure": {"cell": {"a": 5.761, "b": 13.725, "c": 5.529, "beta": 94.6}, "sites": [["Rb", "4e", 0.2357, 0.1186, 0.0006], ["V", "4e", 0.2881, 0.6446, 0.9971], ["O", "4e", 0.216, 0.5795, 0.2131], ["F", "4e", 0.0282, 0.7136, 0.9162], ["F", "4e", 0.217, 0.5678, 0.7371], ["F", "4e", 0.4048, 0.7472, 0.6667], ["F", "4e", 0.4107, 0.1123, 0.5206]], "relaxed_in": "r²SCAN", "starting_structure": "a guess, made by putting other elements into another crystal's structure, and relaxing or resizing it with learned potentials"}, "values": {"filled_shells": {"Rb 4p": {"electrons_per_atom": 6.0, "centre_eV": -6.54, "lower_mark_eV": -6.6, "upper_mark_eV": -6.2}, "V 3d": {"electrons_per_atom": 2.7, "centre_eV": -2.75, "lower_mark_eV": -3.6, "upper_mark_eV": -1.0}, "O 2p": {"electrons_per_atom": 4.5, "centre_eV": -1.05, "lower_mark_eV": -2.6, "upper_mark_eV": -0.1}, "F 2p": {"electrons_per_atom": 5.5, "centre_eV": -1.79, "lower_mark_eV": -3.4, "upper_mark_eV": -0.4}}, "shares_within_0.3_eV_of_the_valence_band_top_percent": {"F 2p": 51, "O 2p": 44, "V 3d": 4, "the rest": 1}, "shares_within_0.3_eV_of_the_conduction_band_bottom_percent": {"V 3d": 79, "F 2p": 19, "the rest": 2}, "shares_of_the_highest_filled_state_percent": {"F 2p": 56, "O 2p": 39, "V 3d": 4, "the rest": 1}, "shares_of_the_lowest_empty_state_percent": {"V 3d": 79, "F 2p": 18, "the rest": 2}}, "ground_state": {"method": "r²SCAN", "program": "our DFT code", "energy_above_hull_meV_per_atom": 0, "magnetic_order": "none"}, "notes_on_the_results": {"notes": ["The highest energy at which Rb 4p holds most of the states is −6.41 eV, and the next band begins 2.70 eV above that."]}, "run_times": {"this_property": ["Our DFT code, r²SCAN single point with density of states (28 atoms, 75 k-points, 400-point k-mesh for the density of states): 1.7 min on 16 vCPUs (Intel Xeon)."]}}